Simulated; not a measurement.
{"reaction": "Rh(acac) + H2 → RhH2(acac)", "what": "Oxidative addition in the gas: the metal inserts into the H–H bond of H2.", "abbreviations": {"acac": "acetylacetonate, C5H7O2"}, "about": "One reaction of two uncharged molecules in the gas. The first is a precursor for atomic layer or chemical vapour deposition, a fragment of one or the product of its earlier exchanges, and the other a co-reactant, etchant, by-product or radical that it may meet. Such reactions run where doses overlap, and are only analogues of those on a surface. The reaction was listed by rule, so the same pair may react faster in another way, and its molecules may never have been made. Each is taken as a monomer, though some, such as BH3 and many of Al's, dimerise. Formulas show which atoms are joined, and no multiple bonds.", "method": {"program": "PySCF 2.15.1, in Gaussian basis sets with density fitting. Elements beyond Kr have scalar-relativistic core potentials, and lighter ones no relativity.", "search": "The learned potential OrbMol-v2 searched each molecule's shapes, conformers and spins. It sought the path from random guesses with the bonds half made, and by drawing the free molecules together, and followed each saddle down on both sides. Isomers of one complex are taken to interconvert freely.", "structures": "The lowest few forms of each molecule and the lowest path's saddles were relaxed in ωB97X-D3(BJ), in def2-TZVP with def2-SVP on C and H. So were that path's intermediates, and the reactants' complex and the deepest one where the potential binds them by over 34 kJ/mol, in one whole spin. That functional also gave the harmonic vibrations (by finite differences), the dipoles, the Mayer bond orders and the Hirshfeld charges, whose free atoms are spherical, spin-restricted Hartree–Fock ones.", "energies": "Single points on those structures in def2-TZVPD, with no counterpoise correction. ωB97M-V is the main method, and each molecule has the spin that is lowest in it. Open shells are unrestricted, and so is a singlet saddle, pair's complex or molecule with a partly filled d shell, where ωB97X-D3(BJ) finds that lower. Those states were tested for stability only in that functional, from which the others start. The d⁰ molecules of Cr, Ru and Os were tested too, unless a doubt says otherwise, but are taken as open shells only where all four functionals prefer that by 8 kJ/mol or more, since exact exchange favours it. Other singlet molecules are restricted and untested. r²SCAN has no exact exchange, and usually puts barriers too low. Spin–orbit coupling is left out, but for the levels of free O, OH and halogen atoms, which are from separate first-order PBE0 runs in our DFT code.", "CCSD(T)": "On restricted Hartree–Fock orbitals with a frozen core, in def2-TZVPP, plus MP2's change on going to def2-QZVPP. It isn't extrapolated to a complete basis. Transition metals' outer s and p shells, and the d shells of Ga to Br and In to I, are correlated in these valence bases with no counterpoise correction, which overbinds their saddles and complexes (by up to 26 kJ/mol, or 39%, in a few tests in MP2).", "thermal_terms": "Ideal gases at 1 bar, of rigid rotors with unscaled harmonic vibrations, each in one conformer. The entropy of modes under about 100 cm⁻¹ is damped by Grimme's formula. All the methods share these terms.", "rates": "Transition-state theory from the free reactants over each saddle, with Eckart's tunnelling. That is in series with their meeting, as hard spheres 5 Å across, and with the products' parting, by detailed balance with such a meeting (or for a single product, with its falling apart at kT/h). They're forward rates, in the limit of high pressure, with any complex in a steady state. An error of 10 kJ/mol changes one eightfold at 300 °C. The shared entropies' error can be tenfold too, and isn't in the spread."}, "known_errors": ["Against measurements on small molecules, ωB97M-V missed three of our five marks. Its reaction enthalpies are off by 7 kJ/mol on average (8%) in 27 cases with no transition metal, which passed, and by 20 (24%) in 14 with one, which missed. Its 16 rates of abstraction are off threefold on average, which passed. Its 12 other rates are off twentyfold, and their changes between like cases by 106%, which missed. The worst are its only two of transition metals: Ti(NMe2)4 with NH3 is ten million times too slow, for no known reason, and Fe(CO)4 with H2, which changes spin, 20,000 times too fast. Its 20 activation energies are off by 7 kJ/mol (42%), which missed. In that order CCSD(T), which lacks that Ti case, is off by 6%, 16%, elevenfold, eightfold and 21%. Four more cases have no calculated rate. Nearly all the rates are of silanes and germanes, and none is of Mo, W, Ru, Rh or Ir, nor of an exchange between centres, a silylation, an addition to an oxo or a transfer of O.", "In 47 random cases with a rate, most of them small, a separate search from other random starts gave one over ten times higher in 1 (2%), by 300,000 times, and over ten times lower in 2.", "DFT refines only the potential's lowest saddle for a stage, unless that fails. "], "molecules": {"Rh(acac)": {"spin": "triplet", "other_spins_over_it_kJ_mol": {"singlet, as one determinant that mixes spins (⟨S²⟩ is 0.48 in ωB97M-V), so the pure spin's gap can be twice this": {"ωB97M-V": 2.5, "PW6B95-D3(BJ)": -4.1, "PBE0-D3(BJ)": 1.7, "r²SCAN-D4": -6.0}}, "charges_e": ["Rh +0.36"], "dipole_D": 0.15, "symmetry_number": 2}, "H2": {"spin": "singlet", "reacting_bonds": ["H–H 0.76 Å, order 1.00"], "dipole_D": 0.0, "symmetry_number": 2}, "RhH2(acac)": {"spin": "singlet", "reacting_bonds": ["Rh–H 1.53 Å, order 0.92", "Rh–H 1.52 Å, order 0.93"], "charges_e": ["Rh +0.31"], "dipole_D": 3.64, "symmetry_number": 1}}, "the_parted_bond_in_the_product": "H–H 1.88 Å, order 0.05", "reaction_enthalpy_at_298_K_kJ_mol": {"ωB97M-V": -64.7, "PW6B95-D3(BJ)": -65.9, "PBE0-D3(BJ)": -72.5, "r²SCAN-D4": -110.4, "CCSD(T)": -103.6, "range": "45.7 kJ/mol, 55% of their mean size", "signs": "agree"}, "of_which_zero_point_kJ_mol": 15.7, "reaction_entropy_at_298_K_J_mol_K": -123.1, "ωB97M-V_reaction_free_energy_at_1_bar_kJ_mol": {"100 °C": -18.7, "200 °C": -6.2, "300 °C": 6.4, "400 °C": 19.0}, "paths": [{"whole_spin": "singlet", "tries": 104, "path": "The lowest found. A lower one may exist.", "stages": [{"no_barrier": "On the potential the free reactants can fall together into an intermediate with both the old and the new bonds with no barrier. ωB97X-D3(BJ) single points at 22 places on that approach, from +4 to -114 kJ/mol over those molecules in their lowest spins, show none over 4 kJ/mol, though one between two of them wouldn't show, and that functional and basis tend to bind more than ωB97M-V does."}, {"imaginary_mode_cm-1": "426i", "enthalpy_over_the_free_reactants_at_298_K_kJ_mol": {"ωB97M-V": -51.0, "PW6B95-D3(BJ)": -54.7, "PBE0-D3(BJ)": -66.1, "r²SCAN-D4": -95.8, "CCSD(T)": -97.5, "range": "46.5 kJ/mol, 64% of their mean size", "signs": "agree"}, "of_which_zero_point_kJ_mol": 9.4, "entropy_at_298_K_J_mol_K": -119.8, "parting": ["H–H 1.24 Å, order 0.25"], "forming": ["Rh–H 1.56 Å, order 0.72", "Rh–H 1.54 Å, order 0.74"], "charge_on_the_first_reactants_atoms_e": 0.09, "structure_Å": "Rh 0.00 0.00 0.00; C 2.42 0.81 2.73; H 2.19 0.70 3.79; H 2.64 -0.17 2.28; H 3.32 1.44 2.62; C 1.25 1.48 2.02; O 0.35 2.01 2.63; C 1.33 1.44 0.52; H 2.35 1.38 0.12; C 0.37 2.17 -0.31; C 0.77 3.04 -1.47; H 0.93 4.06 -1.10; H -0.02 3.05 -2.23; H 1.72 2.69 -1.91; O -0.85 1.94 -0.06; H 0.79 -1.27 0.45; H 0.98 -0.93 -0.74"}]}, {"whole_spin": "triplet", "tries": 264, "path": "The lowest found. A lower one may exist.", "stages": [{"no_barrier": "On the potential the free reactants can fall together into an intermediate with both the old and the new bonds with no barrier. ωB97X-D3(BJ) single points at 23 places on that approach, from +3 to -72 kJ/mol over those molecules in their lowest spins, show none over 4 kJ/mol, though one between two of them wouldn't show, and that functional and basis tend to bind more than ωB97M-V does."}, {"saddle_between": "an intermediate with both the old and the new bonds and the product, by descents in DFT", "imaginary_mode_cm-1": "100i", "enthalpy_over_the_free_reactants_at_298_K_kJ_mol": {"ωB97M-V": -17.2, "PW6B95-D3(BJ)": -18.6, "PBE0-D3(BJ)": -37.4, "r²SCAN-D4": -77.4, "range": "60.2 kJ/mol, 160% of their mean size", "signs": "agree"}, "of_which_zero_point_kJ_mol": 5.9, "entropy_at_298_K_J_mol_K": -100.6, "parting": ["H–H 1.86 Å, order 0.07"], "forming": ["Rh–H 1.57 Å, order 0.94", "Rh–H 1.54 Å, order 0.95"], "charge_on_the_first_reactants_atoms_e": 0.15, "spin_on_them": 1.92, "structure_Å": "Rh 0.00 0.00 0.00; C 1.64 0.33 -4.04; H 2.12 -0.66 -4.06; H 1.20 0.55 -5.02; H 2.43 1.06 -3.81; C 0.62 0.35 -2.92; O 1.09 0.09 -1.77; C -0.72 0.65 -3.23; H -0.95 0.86 -4.27; C -1.79 0.71 -2.31; C -3.17 1.04 -2.82; H -3.53 1.95 -2.31; H -3.20 1.20 -3.91; H -3.86 0.23 -2.55; O -1.72 0.50 -1.06; H 0.31 -0.89 1.25; H 0.26 0.97 1.16"}], "lowest_complexes_found": [{"what": "an intermediate with both the old and the new bonds", "enthalpy_over_the_free_reactants_at_298_K_kJ_mol": {"ωB97M-V": -73.0, "PW6B95-D3(BJ)": -71.4, "PBE0-D3(BJ)": -83.7, "r²SCAN-D4": -100.9, "range": "29.5 kJ/mol, 36% of their mean size", "signs": "agree"}, "entropy_at_298_K_J_mol_K": -108.3, "parting": ["H–H 0.87 Å, order 0.61"], "forming": ["Rh–H 1.71 Å, order 0.39", "Rh–H 1.72 Å, order 0.41"], "charge_on_the_first_reactants_atoms_e": -0.01, "spin_on_them": 1.95}]}], "rates": {"whole_spin": "singlet", "°C": [100, 200, 300, 400], "log10_rate_constant_cm3_per_molecule_and_s": {"ωB97M-V": [-8.8, -8.8, -8.8, -8.9], "PW6B95-D3(BJ)": [-8.8, -8.8, -8.7, -8.8], "PBE0-D3(BJ)": [-8.8, -8.8, -8.7, -8.7], "r²SCAN-D4": [-8.8, -8.8, -8.7, -8.7], "CCSD(T)": [-8.8, -8.8, -8.7, -8.7], "range": [0.0, 0.0, 0.1, 0.2]}, "ωB97M-V_log10_chance_per_collision": [0.0, 0.0, -0.1, -0.2], "ωB97M-V_limited_at_300_°C_by": "the reactants' meeting, so this is only a ceiling, and the need to line up can make the real rate far lower", "ωB97M-V_tunnelling_factor_at_the_highest_saddle": [1.0, 1.0, 1.0, 1.0]}, "doubts": ["A single product has to lose its energy in collisions, so at a reactor's low pressure the rate can be far lower, or the product may fall apart in another way.", "Some of these results are doubtful; see the notes after them."], "notes_on_the_results": {"doubts": ["Rh(acac) is lower as a singlet in PW6B95-D3(BJ) (4 kJ/mol) and r²SCAN-D4 (6 kJ/mol), but every method's values are for the triplet.", "In ωB97X-D3(BJ) RhH2(acac) has a singlet form at least 43 kJ/mol lower, in which a new H–H bond has formed, so it may not last.", "DFT didn't confirm the potential's lowest saddle for a stage of the singlet path, so the one given is from its next, which was up to 39 kJ/mol higher.", "The rate is the singlet path's, which the reactants in their lowest spins can reach only by a change of spin. That crossing wasn't calculated, and can make it far slower.", "The triplet path, which the reactants enter with no crossing, gives a log10 rate constant of -9.9 at 300 °C in ωB97M-V, which is what would remain if they never crossed on the way in.", "Its highest saddle lies below the free reactants in electronic energy, where transition-state theory overstates the rate."]}, "run_times": ["search over shapes, conformers and spins, with the learned potential OrbMol-v2, 3 runs (2 to 17 atoms): 12 to 61 s each on 4 vCPUs (Intel Xeon).", "ωB97X-D3(BJ) relaxations and vibrations, and single points in four functionals, in PySCF, 2 runs (15 to 17 atoms): 1,741 to 2,084 s each on 8 vCPUs (AMD EPYC).", "ωB97X-D3(BJ) relaxations and vibrations, and single points in four functionals, in PySCF (2 atoms): 8 s on 4 vCPUs (AMD EPYC).", "search for a reaction's path, with the learned potential OrbMol-v2, 3 runs (17 atoms): 430 to 924 s each on 16 vCPUs (AMD EPYC).", "ωB97X-D3(BJ) single points along a path, in PySCF, 2 runs (17 atoms): 1,218 to 1,269 s each on 8 vCPUs (AMD EPYC).", "ωB97X-D3(BJ) saddle search and vibrations, and single points in four functionals, in PySCF, 2 runs (17 atoms): 2,681 to 5,481 s each on 8 vCPUs (AMD EPYC).", "CCSD(T) in a triple-zeta basis, and MP2 in that and a quadruple-zeta one, in PySCF, 3 runs (15 to 17 atoms): 2,506 to 16,687 s each on 32 vCPUs (AMD EPYC, Intel Xeon).", "ωB97X-D3(BJ) relaxation of a complex, its vibrations, and single points in four functionals, in PySCF (17 atoms): 1,920 s on 8 vCPUs (AMD EPYC).", "CCSD(T) in a triple-zeta basis, and MP2 in that and a quadruple-zeta one, in PySCF (2 atoms): 4 s on 4 vCPUs (AMD EPYC)."]}